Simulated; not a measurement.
{"material": "Pnma LaRhO₃(001) on P-43m Cu₃TaSe₄(110)", "family": "junctions of semiconductors and insulators", "design": {"substrate": "Cu3TaSe4", "film": "LaRhO3", "fit": 1}, "method": "One abrupt interface between two stoichiometric slabs in vacuum, at 0 K, with the film strained to the substrate. Indices are on the axes of each space group's standard setting. Each crystal was relaxed beforehand in r²SCAN+rVV10 in VASP. The learned potential PET-MAD ranked its faces and endings, and with D3 chose the arrangement, and but for magnetic metals and some other magnets set the film's thinning and inner displacements and each slab's far face, which DFT holds as they are. r²SCAN+rVV10 in our DFT code (PAW, 480 eV, dipole correction) relaxed up to 6 Å on each side of the interface, and the same atoms of each slab alone, for up to three pairs of endings. The values are those of the pair with the highest work of separation less the cost of its two cuts, which is the potential's less what the bare slabs gain in DFT. Band edges are those of the unstrained bulk crystals in HSE06, plus any spin–orbit shift from r²SCAN in VASP, lined up by the atoms' potentials in each slab's middle, and followed to the interface along any field there.", "check_against_measurements": {"summary": "The valence offsets were compared with published measurements on 103 pairs, whatever face was measured, and the conduction offsets on 40, many of them derived from measured gaps. They were 0.91 and 0.93 eV off (root mean square). Half of the valence offsets were within 0.38 eV, but 19 missed by over 1 eV, and the worst by 3.9 eV. Sorted afterwards, those with a face that is said to be made neutral by a partly filled plane, or with a warning of a field, did no better than predicting no change, and those with a gap of over 6 eV were about 1.2 eV off. The work and the dipole are unchecked. About a fifth of the library was added after this comparison: most of its magnets, ordered alloys and semimetals, every crystal of over 24 atoms, and those with Pr, Nd or a noble gas.", "properties": {"valence offset": {"bar": "missed, with a mean error in a change of 0.92 eV, against a bar of 0.35 and 1.76 for predicting no change", "least_change_taken_as_resolved": "0.95 eV"}, "conduction offset": {"bar": "missed, with a mean error in a change of 0.70 eV, against a bar of 0.35 and 1.42 for predicting no change", "least_change_taken_as_resolved": "0.95 eV"}}}, "warnings": ["Nothing tests how far the two crystals would react in time, or whether this interface could be grown. Other faces, endings or oxygen contents can give very different values."], "caution": "Some of these results are doubtful; see the notes after them.", "substrate": {"formula": "Cu3TaSe4", "space_group": "P-43m", "lattice_lengths_A": [5.619, 5.619, 5.619], "face": "(110)", "cells_in_the_ending": 1, "outer_planes_before_relaxing": "CuSe, CuTaSe₂ at 2.0 Å (the cut goes through a plane of Cu₂Se₂, and leaves it partly filled, with CuSe)", "on_the_relaxed_bare_face": "each element's outermost atom lies at a depth of 0.0 Å for Se, 0.4 Å for Cu and 2.0 Å for Ta", "hse06_gap_eV": 2.39, "r2scan_rvv10_gap_without_spin_orbit_coupling_eV": 1.74, "spin_orbit_coupling_included": true, "bare_ionisation_energy_eV": 5.32, "bare_electron_affinity_eV": 2.92}, "film": {"formula": "LaRhO3", "space_group": "Pnma", "lattice_lengths_A": [5.721, 7.881, 5.514], "face": "(001)", "cells_in_the_ending": 1, "outer_planes_before_relaxing": "O₂, O at 0.5 Å, La₂Rh₂ at 1.1 Å, O at 1.6 Å", "on_the_relaxed_bare_face": "each element's outermost atom lies at a depth of 0.0 Å for O, 0.8 Å for La and 1.1 Å for Rh", "note": "The lattice lengths are the unstrained crystal's, and the bare levels the strained film's.", "hse06_gap_eV": 2.15, "r2scan_rvv10_gap_without_spin_orbit_coupling_eV": 0.87, "spin_orbit_coupling_included": true, "bare_ionisation_energy_eV": 5.56, "bare_electron_affinity_eV": 3.41}, "fit": "1 cell of LaRhO₃(001) on 1 of Cu₃TaSe₄(110), with [100] along [001], in 44.7 Å² and 120 atoms; the film is strained by +0.8% and −1.8% in the plane and +0.8% along its normal", "values": {"valence_offset_eV": -0.7, "conduction_offset_eV": -0.95, "work_of_separation_J_per_m2": 1.39, "shortest_distance_across_A": 1.89, "interface_dipole_eV": -0.45, "alignment": "staggered (type II), with the lower conduction edge in LaRhO₃ and the higher valence edge in Cu₃TaSe₄"}, "standard_errors": {}, "definitions": {"valence_offset_eV": "The film's valence edge less the substrate's.", "conduction_offset_eV": "The film's conduction edge less the substrate's.", "work_of_separation_J_per_m2": "The energy to part the interface into two relaxed slabs, with the film still strained.", "shortest_distance_across_A": "The shortest distance between an atom of the substrate and one of the film.", "interface_dipole_eV": "How far joining raises the film's levels against the substrate's, from where a common vacuum level puts them."}, "search": ["the learned potential PET-MAD, with D3's dispersion, relaxed 32 placings, and has a work of separation of 1.45 J/m² for this one", "Cu₃TaSe₄ ends, before relaxing and in one cell of its face, in CuSe, CuTaSe₂ at 2.0 Å (the cut goes through a plane of Cu₂Se₂, and leaves it partly filled, with CuSe)", "LaRhO₃ ends, before relaxing and in one cell of its face, in O₂, O at 0.5 Å, La₂Rh₂ at 1.1 Å, O at 1.6 Å"], "other_endings": [], "bonding": "shortest distance across 1.89 Å (O–Cu, the film's atom first); contacts within 1.17 times their covalent radii and 0.7 Å of both atoms' shortest: O–Cu 2.2 per nm² at 1.89 Å, O–Ta 2.2 per nm² at 2.06 Å, Rh–Se 2.2 per nm² at 2.41 Å, La–Se 4.5 per nm² at 3.00–3.23 Å", "structure": {"cell_A": [[5.619, 0.0, 0.0], [0.0, 7.947, 0.0], [0.0, 0.0, 56.0]], "symbols": "Se Cu Cu Ta Se Se Se Cu Cu Se Cu Ta Se Se Se Cu Cu Se Cu Ta Se Se Se Cu Cu Se Cu Ta Se Se Se Cu Cu Se Cu Ta Se Se Cu Se O O O La Rh Rh La O O O O O O La Rh Rh La O O O O O O La Rh Rh La O O O O O O La Rh Rh La O O O O O O La Rh Rh La O O O O O O La Rh Rh La O O O O O O La Rh Rh La O O O O O O La Rh Rh La O O O", "substrate_atoms": 40, "positions_from_the_learned_potential_A": [[4.29, 4.2, 7.07], [3.06, 6.09, 7.57], [0.01, 4.0, 9.09], [2.81, 3.97, 9.04], [1.39, 6.02, 9.19], [1.41, 2.01, 9.02], [4.22, 0.0, 11.06], [2.75, 1.96, 11.04], [2.86, 5.93, 11.11], [4.2, 3.93, 11.06], [0.0, 0.0, 13.06], [2.81, 0.0, 13.06], [1.4, 2.0, 13.06], [1.4, 5.95, 13.06], [4.22, 3.97, 15.03], [2.81, 5.96, 15.05], [2.81, 1.99, 15.05], [4.22, 0.0, 15.06], [0.0, 3.97, 17.03], [2.81, 3.97, 17.03], [1.4, 5.97, 17.03], [1.4, 1.98, 17.03], [4.22, 0.0, 19.01], [2.81, 1.99, 19.02], [2.81, 5.96, 19.02], [4.22, 3.97, 19.03], [0.0, 0.0, 21.01], [2.81, 0.0, 21.01], [1.4, 2.0, 21.01], [1.4, 5.95, 21.01], [4.07, 3.82, 23.0], [2.98, 5.87, 22.85], [2.69, 1.91, 23.09], [4.23, 7.93, 23.01], [0.1, 3.83, 24.59], [2.73, 4.03, 25.27], [1.41, 5.98, 24.6], [1.38, 1.92, 25.07], [3.11, 6.67, 26.2], [4.8, 5.0, 26.45], [4.92, 7.93, 48.93], [4.89, 4.26, 48.9], [1.05, 2.04, 48.44], [3.81, 6.11, 48.05], [0.94, 4.01, 47.83], [0.97, 0.15, 47.88], [4.12, 2.12, 48.24], [1.34, 6.0, 47.67], [2.87, 0.43, 46.89], [2.75, 3.56, 46.84], [0.18, 0.09, 46.09], [5.5, 3.26, 46.35], [4.11, 5.87, 45.76], [1.53, 1.9, 45.29], [3.97, 3.88, 45.22], [4.0, 7.88, 45.21], [0.92, 5.85, 45.19], [3.88, 1.9, 44.64], [2.32, 7.44, 44.1], [2.31, 4.29, 44.09], [5.13, 7.44, 43.53], [5.12, 4.26, 43.52], [1.1, 1.88, 42.96], [3.68, 5.86, 42.5], [1.19, 3.87, 42.43], [1.19, 7.84, 42.43], [4.32, 1.88, 42.36], [1.28, 5.85, 41.9], [2.88, 0.29, 41.33], [2.87, 3.47, 41.32], [0.07, 0.29, 40.74], [0.06, 3.47, 40.75], [4.09, 5.85, 40.18], [1.51, 1.88, 39.72], [4.0, 3.87, 39.64], [4.0, 7.84, 39.65], [0.87, 5.85, 39.58], [3.91, 1.88, 39.12], [2.32, 7.44, 38.54], [2.31, 4.26, 38.55], [5.13, 7.44, 37.97], [5.12, 4.26, 37.96], [1.1, 1.88, 37.4], [3.68, 5.86, 36.94], [1.19, 3.87, 36.87], [1.19, 7.84, 36.87], [4.32, 1.88, 36.8], [1.28, 5.85, 36.34], [2.88, 0.29, 35.77], [2.87, 3.47, 35.76], [0.07, 0.29, 35.18], [0.06, 3.47, 35.19], [4.09, 5.85, 34.62], [1.51, 1.88, 34.16], [4.0, 3.87, 34.08], [4.0, 7.84, 34.09], [0.87, 5.85, 34.02], [3.91, 1.88, 33.56], [2.32, 7.44, 32.98], [2.31, 4.26, 32.99], [5.16, 7.46, 32.43], [5.13, 4.24, 32.4], [1.11, 1.9, 31.85], [3.71, 5.87, 31.43], [1.2, 3.85, 31.29], [1.21, 7.89, 31.3], [4.36, 1.94, 31.2], [1.29, 5.87, 30.84], [3.01, 0.18, 30.39], [2.82, 3.37, 30.16], [0.16, 0.35, 29.54], [0.1, 3.57, 29.53], [4.13, 5.97, 29.12], [1.49, 1.97, 28.29], [3.94, 3.98, 28.49], [3.93, 0.05, 28.61], [1.0, 5.97, 28.61], [3.92, 1.95, 27.93], [2.26, 7.7, 27.54], [2.26, 4.12, 27.25]], "relaxed_positions_A": [[4.29, 4.2, 7.07], [3.06, 6.09, 7.57], [0.01, 4.0, 9.09], [2.81, 3.97, 9.04], [1.39, 6.02, 9.19], [1.41, 2.01, 9.02], [4.22, 0.0, 11.06], [2.75, 1.96, 11.04], [2.86, 5.93, 11.11], [4.2, 3.93, 11.06], [0.0, 0.0, 13.06], [2.81, 0.0, 13.06], [1.4, 2.0, 13.06], [1.4, 5.95, 13.06], [4.22, 3.97, 15.03], [2.81, 5.96, 15.05], [2.81, 1.99, 15.05], [4.22, 0.0, 15.06], [0.0, 3.97, 17.03], [2.81, 3.97, 17.03], [1.4, 5.97, 17.03], [1.4, 1.98, 17.03], [4.22, 0.0, 19.01], [2.81, 1.99, 19.02], [2.81, 5.96, 19.02], [4.22, 3.97, 19.03], [0.0, 0.0, 21.01], [2.81, 0.0, 21.01], [1.4, 2.0, 21.01], [1.4, 5.95, 21.01], [4.08, 3.84, 23.01], [2.95, 5.88, 22.88], [2.71, 1.92, 23.09], [4.23, 7.94, 23.0], [0.15, 3.85, 24.56], [2.73, 4.03, 25.26], [1.42, 6.01, 24.65], [1.37, 1.93, 25.07], [3.15, 6.65, 26.26], [4.8, 4.94, 26.48], [4.92, 7.93, 48.95], [4.89, 4.26, 48.92], [1.06, 2.04, 48.46], [3.81, 6.11, 48.07], [0.94, 4.01, 47.85], [0.97, 0.14, 47.91], [4.12, 2.11, 48.26], [1.34, 6.0, 47.69], [2.87, 0.42, 46.92], [2.75, 3.56, 46.86], [0.18, 0.09, 46.11], [5.5, 3.26, 46.37], [4.11, 5.87, 45.78], [1.53, 1.89, 45.31], [3.97, 3.87, 45.24], [4.0, 7.88, 45.24], [0.92, 5.85, 45.21], [3.88, 1.9, 44.66], [2.32, 7.43, 44.12], [2.31, 4.28, 44.11], [5.13, 7.44, 43.55], [5.12, 4.26, 43.54], [1.1, 1.88, 42.98], [3.68, 5.85, 42.52], [1.19, 3.86, 42.45], [1.19, 7.84, 42.45], [4.32, 1.88, 42.38], [1.28, 5.85, 41.92], [2.88, 0.28, 41.35], [2.87, 3.46, 41.34], [0.07, 0.28, 40.76], [0.06, 3.47, 40.77], [4.09, 5.85, 40.2], [1.51, 1.88, 39.74], [4.0, 3.87, 39.67], [4.0, 7.84, 39.67], [0.87, 5.85, 39.6], [3.91, 1.88, 39.14], [2.32, 7.44, 38.57], [2.31, 4.26, 38.57], [5.13, 7.44, 37.99], [5.12, 4.26, 37.98], [1.1, 1.88, 37.42], [3.68, 5.85, 36.96], [1.19, 3.86, 36.89], [1.19, 7.84, 36.89], [4.32, 1.88, 36.82], [1.28, 5.85, 36.36], [2.88, 0.28, 35.79], [2.87, 3.46, 35.78], [0.07, 0.28, 35.2], [0.06, 3.47, 35.21], [4.09, 5.85, 34.64], [1.51, 1.88, 34.18], [4.0, 3.87, 34.11], [4.0, 7.84, 34.11], [0.87, 5.85, 34.04], [3.91, 1.88, 33.58], [2.32, 7.44, 33.0], [2.31, 4.26, 33.01], [5.17, 7.47, 32.45], [5.13, 4.24, 32.43], [1.11, 1.9, 31.86], [3.71, 5.86, 31.46], [1.2, 3.85, 31.32], [1.22, 7.89, 31.32], [4.35, 1.95, 31.23], [1.3, 5.87, 30.87], [2.99, 0.2, 30.41], [2.82, 3.41, 30.21], [0.15, 0.33, 29.58], [0.1, 3.59, 29.55], [4.07, 5.96, 29.14], [1.45, 1.98, 28.3], [3.91, 3.98, 28.5], [3.9, 0.03, 28.63], [0.99, 5.96, 28.64], [3.89, 1.96, 27.97], [2.25, 7.71, 27.53], [2.25, 4.12, 27.26]], "largest_force_eV_per_A": 0.057}, "notes_on_the_results": {"warnings": ["Cu₃TaSe₄'s bare levels, and so the dipole, are those of its partly filled plane, and may be far from a real surface's. So may the line-up, where the crystals hardly bond.", "The joined cell has rearranged, moving an atom of Se in Cu₃TaSe₄ by 1.2 Å, and another search could end elsewhere."]}, "run_times": ["structure search with the learned potential PET-MAD and D3 (120 atoms): 395 s on 16 vCPUs (AMD EPYC).", "r²SCAN+rVV10 potentials and edges of a bulk crystal in our DFT code, 2 runs (8 to 20 atoms): 5 to 6 s each on 16 vCPUs (AMD EPYC).", "HSE06 band edges of a bulk crystal in our DFT code (8 atoms): 12 s on 16 vCPUs (AMD EPYC).", "HSE06 band edges of a bulk crystal in our DFT code (20 atoms): 7 s on 60 vCPUs (AMD EPYC).", "r²SCAN+rVV10 relaxation of a slab in our DFT code, 3 runs (40 to 120 atoms): 82 to 564 s each on 16 vCPUs (Intel Xeon).", "r²SCAN+rVV10 single point of a slab in our DFT code, 3 runs (40 to 120 atoms): 48 to 415 s each on 16 vCPUs (Intel Xeon)."]}